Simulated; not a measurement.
{"series": "Selective deposition: RuO₄ [ruthenium tetroxide] on a layer of PhNMe₂ [N,N-dimethylaniline] on each surface", "what_changes": "the surface", "about": "These values are gathered from the members' own records, and the series may have further members that aren't given here. A pair of members is compared in the methods that have both. The methods disagree on it if two put it in opposite orders, each by more than any stated margin, and it's otherwise too close to tell if one is within that margin. Signs are counted likewise. A percentage is null where the mean size is within the margin. Agreement between methods doesn't show that they're right.", "quantities": [{"quantity": "the energy of the fastest reaction's top on the full layer, from the reactants, in eV", "methods_and_checks": ["Plane-wave PAW DFT on slabs in the DFT code. Learned potentials proposed the structures, r²SCAN+rVV10 converged them, and any other method is a single point on those. Energies have no zero-point terms. Each member has the fastest of its searched reactions, by transition-state theory at 250 °C and 10 Pa, so the sort can change along the series. A product can fall back until its by-product leaves, or until a further step uses it up, which is assumed to take a second. An H atom that splits off an arriving molecule on a metal is assumed not to return. The layer is one packing in a small periodic cell, on an ideal slab, and a missing molecule repeats in every cell. A real layer has a range of gaps, and boundaries and dirt, and can spread aside to make room. A co-reactant can also change it, as by hydrolysing a silane's remaining ligands. So these numbers don't say whether a real film grows. No barrier in a layer has been checked against a measurement. Forty cases on layers were searched again, from another seed and with twice the effort. In r²SCAN+rVV10, 76 bound states moved by 0.06 eV on average (5% of the binding), and three were lower by 0.2 to 0.9 eV. 126 reactions' tops moved by 0.15 eV (13% of their mean distance from the gas's level): 12 were lower by 0.2 to 1.3 eV, and 14 higher by 0.2 to 1.0. So the fastest rate at 250 °C moved over a hundredfold on 17 of 75 faces. Both searches share their potentials and their rules for sites, and can miss the same path. These are calculated steps on ideal slabs, and no forecast of whether or where a film grows, even where the methods agree. A rule that we built on such steps called 22 of 50 published cases of selective deposition rightly (44%), where always saying “no selectivity” gets 25."], "members": [{"member": "bare Ru(0001)", "note": "RuO₄ → RuO₃* + O*, where the product has changes beyond this equation (1 more O parted from the Ru). Its top is a constrained structure, and no saddle. Somewhere on its path inhibitors have moved across the face, with no barrier calculated for that. Somewhere on its path other bonds changed too, or an inhibitor was pushed up.", "r²SCAN+rVV10": -2.65, "rev-vdW-DF2": -2.04, "optB88-vdW": -2.38}, {"member": "bare TiN(100)", "note": "RuO₄ → RuO₃* + O*.", "r²SCAN+rVV10": -5.62, "rev-vdW-DF2": -4.3, "optB88-vdW": -4.79}], "agreement": {"margin": 0.1, "all methods": {"on_each_member's_sign": {"agree": 2, "disagree": 0}, "on_each_pair's_order": {"agree": 1, "disagree": 0}}, "rev-vdW-DF2 against r²SCAN+rVV10": {"on_each_member's_sign": {"agree": 2, "disagree": 0}, "on_each_pair's_order": {"agree": 1, "disagree": 0}, "mean_difference": 0.965, "mean_absolute_difference_as_percent_of_the_mean_size": 23.3, "mean_absolute_difference_in_changes_between_members_as_percent_of_their_mean_size": 23.9}, "optB88-vdW against r²SCAN+rVV10": {"on_each_member's_sign": {"agree": 2, "disagree": 0}, "on_each_pair's_order": {"agree": 1, "disagree": 0}, "mean_difference": 0.55, "mean_absolute_difference_as_percent_of_the_mean_size": 13.3, "mean_absolute_difference_in_changes_between_members_as_percent_of_their_mean_size": 18.9}}}]}